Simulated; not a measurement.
{"formula": "Zr5SnP2", "space_group": "I4/mcm", "property": "orbital make-up of the electronic states", "method": {"name": "r²SCAN, with Löwdin's projections of the states", "program": "our DFT code", "known_error": "In our tests on 61 crystals, our DFT code and VASP agreed within 0.05 eV on a centre and 1 point on a share nine times in ten, but another choice of orbitals often changes a share by 10 to 60% of itself, and typically moves a centre by 0.1 eV, or by 0.3 for an early metal's d and 0.7 for a metal's p."}, "notes": ["Our DFT code projects the states on free atoms' orbitals, made orthogonal by Löwdin's method, and our own script averages over energy, so counts and shares are approximate.", "A shell's centre is the mean energy of the middle 80% of its filled states, over all its element's atoms, and its marks are the means around their 10% and 90% points. Its count includes its share of the bonds, so a formally empty shell has one too.", "Energies are from the Fermi level, and states are counted down to −17 eV. A shell may have gaps between its marks, so its centre is a mean and needn't be a level. Weight in a distant band can pull a mark far out, and the centre too.", "Densities of states are of both spins, and are converged to about 5%, except beside narrow peaks and in dips. Those at the Fermi level are averaged over about 0.1 eV, so beside a steep edge they take in its tail.", "The rest of the states lies in shells that aren't named, such as most elements' outer s, or in no orbital, as between the atoms. Most metals' empty p shells aren't projected on, so their neighbours' counts and shares take in part of that weight.", "These states are calculated without spin–orbit coupling, which would split Sn 5p."], "structure": {"cell": {"a": 7.062, "c": 12.641}, "sites": [["Zr", "4c", 0, 0, 0], ["Zr", "16l", 0.1575, 0.6575, 0.1384], ["Sn", "4a", 0, 0, 0.25], ["P", "8h", 0.3568, 0.8568, 0]], "relaxed_in": "r²SCAN", "starting_structure": "a guess, made by putting other elements into another crystal's structure, and relaxing or resizing it with learned potentials"}, "values": {"filled_shells": {"Zr 4d": {"electrons_per_atom": 3.2, "centre_eV": -1.82, "lower_mark_eV": -5.9, "upper_mark_eV": -0.3}, "Sn 5s": {"electrons_per_atom": 1.3, "centre_eV": -7.94, "lower_mark_eV": -8.2, "upper_mark_eV": -6.2}, "Sn 5p": {"electrons_per_atom": 3.1, "centre_eV": -2.47, "lower_mark_eV": -4.1, "upper_mark_eV": -1.5}, "P 3p": {"electrons_per_atom": 3.6, "centre_eV": -4.04, "lower_mark_eV": -5.5, "upper_mark_eV": -2.2}}, "states_at_the_fermi_level_per_eV_per_atom": 0.8, "mean_states_per_eV_per_atom_in_ranges_from_the_fermi_level": {"−1.5 to 0 eV": 0.83, "−0.3 to 0 eV": 0.87, "0 to 0.3 eV": 0.56, "0 to 1.5 eV": 0.46}, "shares_at_the_fermi_level_percent": {"Zr 4d": 85, "P 3p": 4, "Sn 5p": 2, "the rest": 8}, "states_at_the_fermi_level_per_eV_per_atom_of_its_element": {"Zr 4d": 1.09, "Sn 5s": 0.01, "Sn 5p": 0.13, "P 3p": 0.13}}, "ground_state": {"method": "r²SCAN", "program": "our DFT code", "energy_above_hull_meV_per_atom": 0, "magnetic_order": "none"}, "notes_on_the_results": {"notes": ["Within 1.5 eV of the Fermi level the density of states, per eV and atom and averaged over about 0.1 eV, is highest (1.55) at −0.60 eV. It stays above half of that from −0.93 to +0.03 eV. Within 1.5 eV of the Fermi level it is lowest (0.071) at the lower end of that range."]}, "run_times": {"this_property": ["Our DFT code, r²SCAN single point with density of states (16 atoms, 6×6×6 k-mesh, 11×11×11 k-mesh for the density of states): 28 s on 16 vCPUs (AMD EPYC)."]}}